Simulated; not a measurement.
{"subject": "Diffusion of F along the (11-24)[1-100] symmetric tilt boundary of Ru (hcp)", "series": ["Solutes and the host's own atoms diffusing along the (11-24)[1-100] symmetric tilt boundary of Ru (hcp), in which the moving element changes", "Diffusion of F along grain boundaries of Ru (hcp), in which the boundary changes", "Diffusion of F along the (11-24)[1-100] symmetric tilt boundary of metals, in which the host changes"], "method": "Plane-wave PAW r²SCAN, at a cutoff of 570 eV, with no spin–orbit coupling, zero-point energy, tunnelling or entropy. The periodic cell has 120 sites and one defect, 8.3 Å from its images. Its size is fixed, as are the atoms at its second boundary, 12.9 Å away. The perfect crystal's cell has 96 sites, and meshes that are about as dense. A learned potential proposed the defect's forms and the hops between them, some of several atoms at once, within about 4.5 Å of the boundary. An optimiser of ours then relaxed on r²SCAN's forces the forms that might be lowest, and the forms and saddles of the lowest routes, aiming at 0.03 eV/Å, on 6 k-points and with a Gaussian smearing of 0.25 eV. Those runs had no spin. Hops in which atoms pass from site to site in a ring round the cell were left out. Each relaxed hop was traced from end to end, in steps that move no atom by more than about 1 Å, so a short one may have no points but its ends and its top. No frequencies were calculated. Each energy is a single point on 34 k-points, with a search for lower electronic states, extrapolated from a smearing of 0.15 eV. There the program solves a few k-points and interpolates to the rest, and the search's trials take a coarser mesh. The other methods are such single points on r²SCAN's deciding structures, on 34 k-points, scaled to their own volume of Ru: PBEsol (510 eV, lengths × 0.9954) and RPBE (510 eV, lengths × 1.0116). Lengths, charges and moments are r²SCAN's. A route is a chain of hops that carries F on without end, at least partly along the named direction, and its migration barrier is its highest point over that defect's lowest form. A guest and its vacancy or extra atom travel together, within about half the cell's width, so routes on which they part are left out. Each activation energy counts from the lowest state in its own cell, so where the boundary binds the mover it can have a higher one than the crystal and still carry more. An activation energy adds the cost of forming that defect from the lowest state of F in the same cell, with the host's atoms taken from or given to the perfect crystal.", "known_errors": "In random cases without a gap, a second search, twice as hard and on another potential, changed the easiest direction's value by 0.03 eV on average (2% of the mean value), and by over 0.1 eV in 4 of 32, and the other direction's by 0.02 eV on average (1% of the mean value), and by over 0.1 eV in 3 of 32. In tests, mostly of metals' grain boundaries, a new search in a cell of about twice the area changed the easiest direction's value by 0.15 eV on average (8% of the mean value), and by over 0.1 eV in 7 of 12, and the other direction's by 0.13 eV on average (6% of the mean value), and by over 0.1 eV in 3 of 11. One ordered boundary or interface at 0 K isn't a real one, which is more disordered and has many routes.", "lab_check": "This sort missed its lab check, of activation energies in metals. Differences between guests in one metal were off by 0.41 eV, or 148% of their measured size. Differences between metals' self-diffusion were off by 0.50 eV, or 54% of their measured size. Most guests' measurements are of the triple product, which includes segregation, and were compared with the route's top over the guest in the perfect crystal. The median of three of our higher-energy boundaries stood for a polycrystal. Each was taken in its easiest direction, though a real polycrystal needs the harder ones too.", "clean_boundary": {"method": "r²SCAN", "crystal": "hcp", "disorientation_deg": 76.47, "energy_J_m2": 1.985, "excess_volume_A": 0.33, "work_of_separation_J_m2": 5.03, "roomiest_hole_radius_A": 2.19, "roomiest_hole_radius_in_the_bulk_A": 1.89, "repeat_in_coincidence_cells": 1, "found_by": "A search of 1,062 trials on interatomic potentials, ranked by the learned PET-MAD, varied the grains' slide, the boundary's number of atoms and its repeat, at the crystal's composition. r²SCAN relaxed the lowest candidates, and this is the lowest of those that ended soundly, or the simplest that ties with it."}, "in_the_perfect_crystal": [{"defect": "F on a site", "searched": {"PET-MAD": {"starts": 5, "forms": 1}, "r²SCAN": {"forms": 1}}, "forms": [{"form": "A", "F": {"neighbours_A": {"Ru": [2.14, 2.15, 2.15]}, "next_atom_beyond_those_A": 2.85, "Voronoi_volume_A3": 13.5, "from_the_nearest_Ru_site_A": 0.73, "Bader_charge_e": -0.68}, "over_the_lowest_form_eV": {"r²SCAN": 0.0}}], "lowest_form_over_the_lowest_state_of_F_here_eV": {"r²SCAN": 0.0, "PBEsol": 0.0, "RPBE": 0.0}}, {"defect": "F in place of Ru, with one Ru vacancy", "not_calculated": "The learned potential put this defect's forms, and any routes that it found, over 1 eV above another's."}, {"defect": "F as an interstitial", "searched": {"PET-MAD": {"starts": 23, "forms": 2, "paths": 28}, "r²SCAN": {"forms": 2, "paths": 4, "further_tops_looked_at": 2}}, "forms": [{"form": "A", "F": {"neighbours_A": {"Ru": [1.93, 1.98, 1.98, 1.98]}, "next_atom_beyond_those_A": 2.79, "Voronoi_volume_A3": 10.5, "Bader_charge_e": -0.7}, "over_the_lowest_form_eV": {"r²SCAN": 0.0}}, {"form": "B", "F": {"neighbours_A": {"Ru": [1.99, 1.99, 1.99, 2.31, 2.32, 2.32]}, "next_atom_beyond_those_A": 3.18, "Voronoi_volume_A3": 9.8, "Bader_charge_e": -0.73}, "over_the_lowest_form_eV": {"r²SCAN": 0.23}}], "lowest_form_over_the_lowest_state_of_F_here_eV": {"r²SCAN": 1.39, "PBEsol": 1.48, "RPBE": 1.5}, "main_hops": [{"hop": 1, "between_forms": ["B", "B"], "atoms_that_move_A": [["F", 2.13]], "F_at_the_top": {"neighbours_A": {"Ru": [1.89, 1.89, 1.89]}, "next_atom_beyond_those_A": 2.69, "Voronoi_volume_A3": 10.0, "Bader_charge_e": -0.7}, "top_over_its_two_ends_eV": {"r²SCAN": [0.32, 0.32]}, "top_over_the_lowest_form_eV": {"r²SCAN": 0.55}}], "lowest_route_in_any_direction": {"hops_in_a_repeat": 2, "repeat_A": 4.26, "highest_hop": 1, "migration_barrier_eV": {"r²SCAN": 0.55, "PBEsol": 0.45, "RPBE": 0.44}}}], "at_the_boundary": [{"defect": "F on a site", "searched": {"PET-MAD": {"starts": 22, "forms": 7}, "r²SCAN": {"forms": 1}}, "forms": [{"form": "A", "F": {"height_A": 0.84, "neighbours_A": {"Ru": [2.1, 2.23, 2.26, 2.35]}, "next_atom_beyond_those_A": 2.86, "Voronoi_volume_A3": 13.9, "from_the_nearest_Ru_site_A": 0.93, "Bader_charge_e": -0.72}, "over_the_lowest_form_eV": {"r²SCAN": 0.0}}], "lowest_form_over_the_lowest_state_of_F_here_eV": {"r²SCAN": 0.0, "PBEsol": 0.0, "RPBE": 0.0}}, {"defect": "F in place of Ru, with one Ru vacancy", "not_calculated": "The learned potential put this defect's forms, and any routes that it found, over 1 eV above another's."}, {"defect": "F as an interstitial", "searched": {"PET-MAD": {"starts": 65, "forms": 13, "paths": 47}, "r²SCAN": {"forms": 1, "paths": 2}}, "forms": [{"form": "A", "F": {"height_A": 0.01, "neighbours_A": {"Ru": [2.12, 2.13, 2.2, 2.31, 2.32]}, "next_atom_beyond_those_A": 2.86, "Voronoi_volume_A3": 12.3, "Bader_charge_e": -0.74}, "over_the_lowest_form_eV": {"r²SCAN": 0.0}}], "lowest_form_over_the_lowest_state_of_F_here_eV": {"r²SCAN": 0.05, "PBEsol": 0.11, "RPBE": 0.14}, "main_hops": [{"hop": 1, "between_forms": ["A", "A"], "atoms_that_move_A": [["F", 4.68]], "F_at_the_top": {"height_A": 0.0, "neighbours_A": {"Ru": [2.03, 2.07, 2.07]}, "next_atom_beyond_those_A": 2.7, "Voronoi_volume_A3": 13.1, "Bader_charge_e": -0.72}, "top_over_its_two_ends_eV": {"r²SCAN": [1.25, 1.25]}, "top_over_the_lowest_form_eV": {"r²SCAN": 1.25}}, {"hop": 2, "between_forms": ["A", "A"], "atoms_that_move_A": [["F", 3.78]], "F_at_the_top": {"height_A": 0.01, "neighbours_A": {"Ru": [2.0, 2.17, 2.18]}, "next_atom_beyond_those_A": 2.64, "Voronoi_volume_A3": 13.2, "Bader_charge_e": -0.73}, "top_over_its_two_ends_eV": {"r²SCAN": [1.26, 1.26]}, "top_over_the_lowest_form_eV": {"r²SCAN": 1.26}}], "lowest_route_along_[1-100]": {"hops_in_a_repeat": 1, "repeat_A": {"[1-100]": 4.68, "[22-4-3]": 0.0}, "highest_hop": 1, "migration_barrier_eV": {"r²SCAN": 1.25, "PBEsol": 1.32, "RPBE": 1.13}}, "lowest_route_along_[22-4-3]": {"hops_in_a_repeat": 2, "repeat_A": {"[1-100]": 0.0, "[22-4-3]": 6.89}, "highest_hop": 2, "migration_barrier_eV": {"r²SCAN": 1.26, "PBEsol": 1.23, "RPBE": 1.07}}}], "result": {"in the perfect crystal": {"carried_in_r²SCAN_by": "F as an interstitial", "activation_energy_eV": {"r²SCAN": 1.94, "PBEsol": 1.92, "RPBE": 1.95}}, "along [1-100]": {"carried_in_r²SCAN_by": "F as an interstitial", "activation_energy_eV": {"r²SCAN": 1.3, "PBEsol": 1.44, "RPBE": 1.27}}, "along [22-4-3]": {"carried_in_r²SCAN_by": "F as an interstitial", "activation_energy_eV": {"r²SCAN": 1.31, "PBEsol": 1.34, "RPBE": 1.21}}, "segregation_energy_eV_negative_if_bound": {"r²SCAN": -1.87, "PBEsol": -1.96, "RPBE": -1.76}, "easiest_top_over_the_lowest_state_in_the_perfect_crystal_eV": {"r²SCAN": -0.57, "PBEsol": -0.62, "RPBE": -0.55}, "easiest_direction_less_the_perfect_crystal_eV": {"r²SCAN": -0.64, "PBEsol": -0.58, "RPBE": -0.74}, "agreement": "The methods agree on the sign. In r²SCAN, PBEsol and RPBE the activation energy is lower along the boundary. They span 0.16 eV, or 22% of the largest.", "with_the_segregation_energy_counted": {"about": "That difference plus the segregation energy is the change in the activation energy of the flux of F, while it's dilute and in equilibrium with the perfect crystal. A strongly bound one soon fills its sites, and then gains less.", "easiest_direction_less_the_perfect_crystal_eV": {"r²SCAN": -2.51, "PBEsol": -2.55, "RPBE": -2.5}, "agreement": "The methods agree on the sign. In r²SCAN, PBEsol and RPBE that flux has a lower activation energy along the boundary. They span 0.05 eV, or 2% of the largest."}, "log10_rates": {"about": "The common logarithm of (kT/h) exp(−E/kT), per second, with that activation energy as E. The prefactor is assumed, and entropies and correlation are left out, so it may be off by a few powers of ten.", "at_100_C": {"easiest direction": {"r²SCAN": -4.7, "PBEsol": -5.2, "RPBE": -3.5, "spread": 1.7}, "perfect crystal": {"r²SCAN": -13.3, "PBEsol": -13.0, "RPBE": -13.4, "spread": 0.4}}, "at_400_C": {"easiest direction": {"r²SCAN": 3.4, "PBEsol": 3.1, "RPBE": 4.1, "spread": 1.0}, "perfect crystal": {"r²SCAN": -1.4, "PBEsol": -1.2, "RPBE": -1.5, "spread": 0.3}}}}, "structures": {"of": "F as an interstitial, at the boundary, relaxed in r²SCAN", "cell_A": [[4.6836, -6.8859, 0.0], [4.6836, 6.8859, 0.0], [0.0, 0.0, 25.7668]], "boundary_at_z_A": 12.88, "symbols": "Ru Ru Ru Ru Ru Ru Ru Ru Ru Ru Ru Ru Ru Ru Ru Ru Ru Ru Ru Ru Ru Ru Ru Ru Ru Ru Ru Ru Ru Ru Ru Ru Ru Ru Ru Ru Ru Ru Ru Ru Ru Ru Ru Ru Ru Ru Ru Ru Ru Ru Ru Ru Ru Ru Ru Ru Ru Ru Ru Ru Ru Ru Ru Ru Ru Ru Ru Ru Ru Ru Ru Ru Ru Ru Ru Ru Ru Ru Ru Ru Ru Ru Ru Ru Ru Ru Ru Ru Ru Ru Ru Ru Ru Ru Ru Ru Ru Ru Ru Ru Ru Ru Ru Ru Ru Ru Ru Ru Ru Ru Ru Ru Ru Ru Ru Ru Ru Ru Ru Ru F", "lowest_form_A": [[2.74, 0.72, 0.0], [4.29, 4.16, 0.0], [0.39, 1.71, 1.16], [1.95, 5.15, 1.16], [4.28, 6.17, 1.78], [2.75, 2.72, 1.78], [2.75, 2.72, 23.99], [4.28, 6.17, 23.99], [1.95, 5.15, 24.6], [0.39, 1.71, 24.6], [7.42, 0.72, 0.0], [8.97, 4.16, 0.0], [5.08, 1.71, 1.16], [6.63, 5.15, 1.16], [8.96, 6.17, 1.78], [7.43, 2.72, 1.78], [7.43, 2.72, 23.99], [8.96, 6.17, 23.99], [6.63, 5.15, 24.6], [5.08, 1.71, 24.6], [1.98, 0.39, 2.61], [0.36, 3.83, 2.61], [4.25, 1.44, 3.55], [2.77, 4.89, 3.55], [0.39, 5.95, 4.32], [1.95, 2.51, 4.32], [2.73, 0.12, 5.17], [4.3, 3.56, 5.17], [1.94, 4.64, 5.99], [0.4, 1.19, 5.99], [2.73, 2.24, 6.85], [4.28, 5.68, 6.85], [0.38, 3.31, 7.67], [1.95, 6.75, 7.66], [2.72, 4.36, 8.52], [4.28, 0.92, 8.49], [0.42, 5.43, 9.32], [1.91, 1.98, 9.31], [2.71, 6.49, 10.21], [4.31, 3.06, 10.22], [1.92, 4.16, 11.07], [0.41, 0.7, 11.08], [2.72, 1.75, 11.72], [4.34, 5.14, 11.66], [2.48, 6.12, 12.88], [0.39, 2.71, 12.88], [4.34, 5.15, 14.1], [2.72, 1.75, 14.05], [0.41, 0.7, 14.69], [1.93, 4.16, 14.7], [2.71, 6.5, 15.55], [4.31, 3.06, 15.55], [0.42, 5.44, 16.45], [1.91, 1.99, 16.46], [4.29, 0.92, 17.27], [2.72, 4.37, 17.24], [1.95, 6.75, 18.11], [0.38, 3.31, 18.09], [2.73, 2.24, 18.92], [4.28, 5.68, 18.92], [1.95, 4.64, 19.78], [0.4, 1.19, 19.78], [4.3, 3.57, 20.6], [2.72, 0.12, 20.6], [1.95, 2.51, 21.44], [0.39, 5.95, 21.44], [4.26, 1.44, 22.22], [2.77, 4.89, 22.22], [1.98, 0.39, 23.16], [0.36, 3.83, 23.16], [6.66, 0.39, 2.61], [5.04, 3.83, 2.61], [8.94, 1.45, 3.55], [7.46, 4.89, 3.55], [5.07, 5.95, 4.32], [6.64, 2.51, 4.32], [7.41, 0.12, 5.17], [8.98, 3.56, 5.17], [6.63, 4.64, 5.99], [5.08, 1.19, 5.99], [7.42, 2.24, 6.85], [8.98, 5.68, 6.85], [5.07, 3.31, 7.66], [6.64, 6.76, 7.67], [7.42, 4.37, 8.51], [8.98, 0.92, 8.51], [5.11, 5.43, 9.29], [6.61, 1.99, 9.29], [7.38, 6.49, 10.25], [9.01, 3.03, 10.23], [6.64, 4.13, 11.05], [5.06, 0.78, 10.93], [7.43, 1.71, 11.7], [8.9, 5.04, 11.7], [6.6, 6.14, 12.88], [5.09, 2.8, 12.88], [8.9, 5.04, 14.07], [7.43, 1.71, 14.06], [5.07, 0.78, 14.84], [6.65, 4.13, 14.72], [7.39, 6.5, 15.52], [9.01, 3.03, 15.54], [5.12, 5.43, 16.48], [6.62, 2.0, 16.48], [8.98, 0.92, 17.26], [7.42, 4.38, 17.26], [6.65, 6.76, 18.1], [5.07, 3.32, 18.1], [7.42, 2.24, 18.92], [8.98, 5.68, 18.91], [6.63, 4.64, 19.78], [5.08, 1.19, 19.78], [8.99, 3.56, 20.6], [7.41, 0.12, 20.6], [6.64, 2.51, 21.44], [5.08, 5.96, 21.45], [8.94, 1.45, 22.22], [7.46, 4.89, 22.22], [6.66, 0.39, 23.16], [5.04, 3.83, 23.16], [5.08, -0.06, 12.89]], "top_of_the_easiest_route_A": [[2.74, 0.72, 0.0], [4.29, 4.16, 0.0], [0.39, 1.71, 1.16], [1.95, 5.15, 1.16], [4.28, 6.17, 1.78], [2.75, 2.72, 1.78], [2.75, 2.72, 23.99], [4.28, 6.17, 23.99], [1.95, 5.15, 24.6], [0.39, 1.71, 24.6], [7.42, 0.72, 0.0], [8.97, 4.16, 0.0], [5.08, 1.71, 1.16], [6.63, 5.15, 1.16], [8.96, 6.17, 1.78], [7.43, 2.72, 1.78], [7.43, 2.72, 23.99], [8.96, 6.17, 23.99], [6.63, 5.15, 24.6], [5.08, 1.71, 24.6], [1.98, 0.38, 2.6], [0.36, 3.83, 2.6], [4.26, 1.45, 3.54], [2.77, 4.89, 3.54], [0.39, 5.95, 4.31], [1.95, 2.51, 4.31], [2.73, 0.12, 5.15], [4.3, 3.57, 5.16], [1.94, 4.63, 5.96], [0.4, 1.19, 5.98], [2.73, 2.24, 6.82], [4.3, 5.7, 6.81], [0.38, 3.31, 7.64], [1.95, 6.75, 7.64], [2.74, 4.35, 8.44], [4.28, 0.93, 8.5], [0.4, 5.45, 9.27], [1.92, 1.96, 9.27], [2.71, 6.49, 10.13], [4.31, 3.05, 10.23], [1.92, 4.05, 10.81], [0.4, 0.72, 11.08], [2.74, 1.71, 11.71], [4.32, 5.21, 11.69], [2.0, 5.12, 12.88], [0.42, 2.77, 12.88], [4.32, 5.22, 14.08], [2.74, 1.71, 14.05], [0.4, 0.72, 14.69], [1.92, 4.05, 14.95], [2.71, 6.49, 15.63], [4.31, 3.05, 15.54], [0.4, 5.45, 16.49], [1.92, 1.96, 16.5], [4.28, 0.93, 17.27], [2.75, 4.36, 17.33], [1.96, 6.75, 18.13], [0.38, 3.31, 18.13], [2.73, 2.24, 18.95], [4.3, 5.7, 18.95], [1.94, 4.63, 19.8], [0.4, 1.2, 19.79], [4.3, 3.57, 20.61], [2.73, 0.12, 20.61], [1.95, 2.51, 21.46], [0.39, 5.96, 21.46], [4.26, 1.45, 22.23], [2.77, 4.89, 22.23], [1.98, 0.39, 23.16], [0.36, 3.83, 23.16], [6.66, 0.39, 2.6], [5.04, 3.83, 2.6], [8.94, 1.45, 3.54], [7.45, 4.89, 3.54], [5.07, 5.95, 4.3], [6.64, 2.51, 4.31], [7.41, 0.12, 5.15], [8.98, 3.56, 5.16], [6.63, 4.63, 5.97], [5.08, 1.19, 5.98], [7.42, 2.24, 6.83], [8.97, 5.68, 6.83], [5.07, 3.32, 7.65], [6.64, 6.74, 7.65], [7.41, 4.37, 8.49], [8.98, 0.92, 8.51], [5.11, 5.43, 9.27], [6.6, 1.99, 9.26], [7.37, 6.5, 10.22], [8.99, 3.06, 10.19], [6.61, 4.15, 11.05], [5.07, 0.7, 10.96], [7.41, 1.81, 11.63], [8.93, 5.18, 11.7], [6.6, 6.12, 12.88], [5.09, 2.72, 12.88], [8.93, 5.18, 14.07], [7.41, 1.81, 14.13], [5.07, 0.71, 14.81], [6.61, 4.16, 14.72], [7.37, 6.5, 15.55], [8.99, 3.06, 15.58], [5.11, 5.43, 16.49], [6.6, 1.99, 16.51], [8.98, 0.92, 17.26], [7.41, 4.37, 17.27], [6.64, 6.74, 18.12], [5.07, 3.32, 18.12], [7.42, 2.24, 18.94], [8.97, 5.68, 18.94], [6.63, 4.63, 19.79], [5.08, 1.19, 19.79], [8.98, 3.56, 20.61], [7.41, 0.12, 20.61], [6.64, 2.51, 21.46], [5.08, 5.95, 21.46], [8.94, 1.45, 22.23], [7.46, 4.89, 22.23], [6.67, 0.39, 23.16], [5.05, 3.83, 23.16], [6.9, 0.24, 12.88]]}, "run_times": ["search for forms and paths on the learned potential PET-MAD, 12 runs (95 to 121 atoms): 2 to 1,142 s each on 8 vCPUs (AMD EPYC, Intel Xeon).", "search for forms and paths on the learned potential PET-MAD, 2 runs (119 to 121 atoms): 1,088 to 3,419 s each on 16 vCPUs (AMD EPYC, Intel Xeon).", "force constants on the learned potential PET-MAD, from which DFT's optimiser starts, 3 runs (120 to 121 atoms): 42 to 103 s each on 8 vCPUs (AMD EPYC).", "r²SCAN relaxations of forms, paths and saddles in the DFT code, 3 runs (120 to 121 atoms): 26 to 78 s each on one H100.", "r²SCAN single point, with a search for lower electronic states, in the DFT code, 10 runs (96 to 121 atoms): 33 to 64 s each on one H100.", "PBEsol stresses of the perfect crystal, for its lattice, in the DFT code (2 atoms): 13 s on 16 vCPUs (AMD EPYC).", "PBEsol single point, with a search for lower electronic states, in the DFT code, 5 runs (120 to 121 atoms): 25 to 34 s each on one H100.", "RPBE stresses of the perfect crystal, for its lattice, in the DFT code (2 atoms): 13 s on 16 vCPUs (AMD EPYC).", "RPBE single point, with a search for lower electronic states, in the DFT code, 5 runs (120 to 121 atoms): 25 to 32 s each on one H100.", "r²SCAN relaxations of forms, paths and saddles in the DFT code, 8 runs (96 to 97 atoms): 221 to 1,678 s each on 8 vCPUs (AMD EPYC 9755, Intel Xeon).", "PBEsol single point, with a search for lower electronic states, in the DFT code, 4 runs (96 to 97 atoms): 311 to 858 s each on 8 vCPUs (AMD EPYC, AMD EPYC 9755).", "RPBE single point, with a search for lower electronic states, in the DFT code, 4 runs (96 to 97 atoms): 413 to 688 s each on 8 vCPUs (AMD EPYC, AMD EPYC 9755)."]}